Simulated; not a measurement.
{"material": "Fm-3m Li₃Sb(110) on Pnma Tl₂BeF₄(001)", "family": "junctions of semiconductors and insulators", "design": {"substrate": "Tl2BeF4", "film": "Li3Sb", "fit": 1}, "method": "One abrupt interface between two stoichiometric slabs in vacuum, at 0 K, with the film strained to the substrate. Indices are on the axes of each space group's standard setting. Each crystal was relaxed beforehand in r²SCAN+rVV10 in VASP. The learned potential PET-MAD ranked its faces and endings, and with D3 chose the arrangement, and but for magnetic metals and some other magnets set the film's thinning and inner displacements and each slab's far face, which DFT holds as they are. r²SCAN+rVV10 in our DFT code (PAW, 480 eV, dipole correction) relaxed up to 6 Å on each side of the interface, and the same atoms of each slab alone, for up to three pairs of endings. The values are those of the pair with the highest work of separation less the cost of its two cuts, which is the potential's less what the bare slabs gain in DFT. Band edges are those of the unstrained bulk crystals in HSE06, plus any spin–orbit shift from r²SCAN in VASP, lined up by the atoms' potentials in each slab's middle, and followed to the interface along any field there.", "check_against_measurements": {"summary": "The valence offsets were compared with published measurements on 103 pairs, whatever face was measured, and the conduction offsets on 40, many of them derived from measured gaps. They were 0.91 and 0.93 eV off (root mean square). Half of the valence offsets were within 0.38 eV, but 19 missed by over 1 eV, and the worst by 3.9 eV. Sorted afterwards, those with a face that is said to be made neutral by a partly filled plane, or with a warning of a field, did no better than predicting no change, and those with a gap of over 6 eV were about 1.2 eV off. The work and the dipole are unchecked. About a fifth of the library was added after this comparison: most of its magnets, ordered alloys and semimetals, every crystal of over 24 atoms, and those with Pr, Nd or a noble gas.", "properties": {"valence offset": {"bar": "missed, with a mean error in a change of 0.92 eV, against a bar of 0.35 and 1.76 for predicting no change", "least_change_taken_as_resolved": "0.95 eV"}, "conduction offset": {"bar": "missed, with a mean error in a change of 0.70 eV, against a bar of 0.35 and 1.42 for predicting no change", "least_change_taken_as_resolved": "0.95 eV"}}}, "known_limit": "Our DFT code often warns that a k-mesh, which is shifted off Γ, lacks the crystal's symmetry. For 107 bulk crystals with that warning, the HSE06 gaps were within 0.1 eV of VASP's. Its effect on the slabs is untested.", "warnings": ["Only those faces of Tl₂BeF₄ that have small cells were tried, so it may have one of lower energy.", "Nothing tests how far the two crystals would react in time, or whether this interface could be grown. Other faces, endings or oxygen contents can give very different values."], "caution": "Some of these results are doubtful; see the notes after them.", "substrate": {"formula": "Tl2BeF4", "space_group": "Pnma", "lattice_lengths_A": [7.598, 5.732, 10.187], "face": "(001)", "cells_in_the_ending": 1, "outer_planes_before_relaxing": "Tl, F₂ at 0.4 Å, TlBeF₂ at 1.1 Å, TlBeF₂ at 2.8 Å", "on_the_relaxed_bare_face": "each element's outermost atom lies at a depth of 0.0 Å for Tl, 1.0 Å for F and 1.6 Å for Be", "hse06_gap_eV": 5.07, "r2scan_rvv10_gap_without_spin_orbit_coupling_eV": 4.61, "spin_orbit_coupling_included": true, "bare_ionisation_energy_eV": 6.86, "bare_electron_affinity_eV": 1.79}, "film": {"formula": "Li3Sb", "space_group": "Fm-3m", "lattice_lengths_A": [6.526, 6.526, 6.526], "face": "(110)", "cells_in_the_ending": 1, "outer_planes_before_relaxing": "Li₃Sb, Li₃Sb at 2.3 Å", "on_the_relaxed_bare_face": "each element's outermost atom lies at a depth of 0.0 Å for Li and 0.1 Å for Sb", "note": "The lattice lengths are the unstrained crystal's, and the bare levels the strained film's.", "hse06_gap_eV": 1.03, "r2scan_rvv10_gap_without_spin_orbit_coupling_eV": 1.08, "spin_orbit_coupling_included": true, "bare_ionisation_energy_eV": 4.36, "bare_electron_affinity_eV": 3.33}, "fit": "3 cells of Li₃Sb(110) on 2 of Tl₂BeF₄(001), with [1-1-2] along [100], in 87.1 Å² and 232 atoms; the film is strained by +1.4% and −4.9% in the plane and +0.8% along its normal", "values": {"valence_offset_eV": 4.4, "conduction_offset_eV": 0.36, "work_of_separation_J_per_m2": 0.75, "shortest_distance_across_A": 1.78, "interface_dipole_eV": 1.91, "alignment": "staggered (type II), with the lower conduction edge in Tl₂BeF₄ and the higher valence edge in Li₃Sb"}, "standard_errors": {}, "definitions": {"valence_offset_eV": "The film's valence edge less the substrate's.", "conduction_offset_eV": "The film's conduction edge less the substrate's.", "work_of_separation_J_per_m2": "The energy to part the interface into two relaxed slabs, with the film still strained.", "shortest_distance_across_A": "The shortest distance between an atom of the substrate and one of the film.", "interface_dipole_eV": "How far joining raises the film's levels against the substrate's, from where a common vacuum level puts them."}, "search": ["the learned potential PET-MAD, with D3's dispersion, relaxed 32 placings, and has a work of separation of 0.89 J/m² for this one", "Tl₂BeF₄ ends, before relaxing and in one cell of its face, in Tl, F₂ at 0.4 Å, TlBeF₂ at 1.1 Å, TlBeF₂ at 2.8 Å", "Li₃Sb ends, before relaxing and in one cell of its face, in Li₃Sb, Li₃Sb at 2.3 Å"], "other_endings": [], "bonding": "shortest distance across 1.78 Å (Li–F, the film's atom first); contacts within 1.17 times their covalent radii and 0.7 Å of both atoms' shortest: Li–F 10.3 per nm² at 1.78–2.04 Å, Li–Be 2.3 per nm² at 2.41–2.49 Å, Sb–Tl 3.4 per nm² at 3.02–3.12 Å", "structure": {"cell_A": [[0.0, 7.598, 0.0], [-11.463, 0.0, 0.0], [0.0, 0.0, 56.0]], "symbols": "Tl F F Tl F Be F F Be F Tl F F Tl Tl F F Tl F Be F F Be F Tl F F Tl Tl F F Tl F Be F F Be F Tl F F Tl Tl F F Tl F Be F F Be F Tl F F Tl Tl F F Tl F Be F F Be F Tl F F Tl Tl F F Tl F Be F F Be F Tl F F Tl Tl F F Tl F Be F F Be F Tl F F Tl Tl F F Tl F Be F F Be F Tl F F Tl Li Li Li Sb Li Li Li Sb Li Li Li Sb Li Li Li Sb Li Li Li Sb Li Li Li Sb Li Li Li Sb Li Li Li Sb Li Li Li Sb Li Li Li Sb Li Li Li Sb Li Li Li Sb Li Li Li Sb Li Li Li Sb Li Li Li Sb Li Li Li Sb Li Li Li Sb Li Li Li Sb Li Li Li Sb Li Li Li Sb Li Li Li Sb Li Li Li Sb Li Li Li Sb Li Li Li Sb Li Li Li Sb Li Li Li Sb Li Li Li Sb Li Li Li Sb Li Li Li Sb Li Li Li Sb", "substrate_atoms": 112, "positions_from_the_learned_potential_A": [[-4.29, 7.38, 6.67], [-0.14, 5.42, 7.32], [-2.73, 5.4, 7.32], [-1.43, 2.76, 7.76], [-1.44, 7.51, 7.89], [-1.44, 5.96, 7.95], [-4.3, 2.25, 7.9], [-1.43, 5.41, 9.43], [-4.3, 1.79, 9.38], [-4.31, 0.24, 9.44], [-4.3, 5.03, 9.65], [-5.57, 2.38, 10.07], [-3.03, 2.38, 10.07], [-1.44, 0.17, 10.66], [-1.43, 3.9, 11.91], [-5.57, 6.2, 12.35], [-3.03, 6.2, 12.35], [-4.3, 1.25, 12.93], [-4.3, 4.07, 12.94], [-4.3, 5.61, 13.03], [-1.43, 1.48, 13.2], [-4.3, 6.11, 14.51], [-1.43, 1.98, 14.69], [-1.43, 3.53, 14.77], [-1.43, 6.34, 14.78], [-0.16, 1.4, 15.36], [-2.7, 1.4, 15.36], [-4.3, 3.7, 15.8], [-4.3, 7.5, 17.01], [-0.16, 5.2, 17.44], [-2.7, 5.2, 17.44], [-1.43, 2.54, 18.02], [-1.43, 7.33, 18.03], [-1.43, 5.78, 18.12], [-4.3, 2.32, 18.3], [-1.43, 5.28, 19.6], [-4.3, 1.81, 19.78], [-4.3, 0.27, 19.87], [-4.3, 5.05, 19.88], [-5.57, 2.4, 20.45], [-3.03, 2.4, 20.45], [-1.44, 0.07, 20.88], [-1.33, 3.9, 22.07], [-5.73, 7.12, 22.91], [-3.25, 6.67, 22.51], [-4.14, 1.63, 22.99], [-4.8, 4.76, 22.99], [-4.52, 6.24, 23.3], [-1.63, 1.25, 23.96], [-4.24, 6.58, 24.83], [-0.86, 1.48, 25.23], [-0.51, 2.98, 25.44], [-0.77, 6.01, 25.34], [-11.03, 0.65, 25.25], [-1.69, 1.12, 26.59], [-3.1, 4.03, 25.11], [-10.02, 7.38, 6.67], [-5.87, 5.42, 7.32], [-8.46, 5.4, 7.32], [-7.17, 2.76, 7.76], [-7.17, 7.51, 7.89], [-7.17, 5.96, 7.95], [-10.03, 2.25, 7.9], [-7.17, 5.41, 9.43], [-10.03, 1.79, 9.38], [-10.04, 0.24, 9.44], [-10.03, 5.03, 9.65], [-11.3, 2.38, 10.07], [-8.77, 2.38, 10.07], [-7.17, 0.17, 10.66], [-7.16, 3.9, 11.91], [-11.3, 6.2, 12.35], [-8.76, 6.2, 12.35], [-10.03, 1.25, 12.93], [-10.03, 4.07, 12.94], [-10.03, 5.61, 13.03], [-7.16, 1.48, 13.2], [-10.03, 6.11, 14.51], [-7.16, 1.98, 14.69], [-7.16, 3.53, 14.77], [-7.16, 6.34, 14.78], [-5.89, 1.4, 15.36], [-8.44, 1.4, 15.36], [-10.03, 3.7, 15.8], [-10.03, 7.5, 17.01], [-5.89, 5.2, 17.44], [-8.44, 5.2, 17.44], [-7.16, 2.54, 18.02], [-7.16, 7.33, 18.03], [-7.16, 5.78, 18.12], [-10.03, 2.32, 18.3], [-7.16, 5.28, 19.6], [-10.03, 1.81, 19.78], [-10.03, 0.27, 19.87], [-10.03, 5.05, 19.88], [-11.3, 2.4, 20.45], [-8.76, 2.4, 20.45], [-7.17, 0.05, 20.79], [-7.17, 3.61, 22.46], [-11.21, 6.07, 22.74], [-8.73, 5.8, 22.49], [-9.97, 0.95, 22.78], [-10.23, 3.77, 22.8], [-9.97, 5.23, 23.21], [-6.35, 1.84, 24.95], [-9.82, 5.33, 24.75], [-5.82, 2.66, 26.09], [-5.46, 4.1, 25.67], [-7.73, 7.16, 25.2], [-4.53, 1.88, 26.63], [-6.69, 3.05, 27.33], [-9.24, 2.77, 25.7], [-4.69, 6.08, 48.96], [-1.68, 6.22, 49.31], [-3.88, 3.41, 49.33], [-6.6, 3.55, 49.26], [-4.7, 2.29, 46.97], [-5.7, 4.77, 46.93], [-3.69, 7.39, 46.93], [-2.78, 4.82, 47.05], [-4.69, 6.08, 44.65], [-1.83, 6.08, 44.65], [-3.74, 3.55, 44.65], [-6.6, 3.55, 44.65], [-4.69, 2.28, 42.33], [-5.65, 4.82, 42.33], [-3.74, 7.35, 42.33], [-2.78, 4.82, 42.33], [-4.69, 6.08, 40.0], [-1.83, 6.08, 40.0], [-3.74, 3.55, 40.0], [-6.6, 3.55, 40.0], [-4.69, 2.28, 37.68], [-5.65, 4.82, 37.68], [-3.74, 7.35, 37.68], [-2.78, 4.82, 37.68], [-4.69, 6.08, 35.35], [-1.83, 6.08, 35.35], [-3.74, 3.55, 35.35], [-6.6, 3.55, 35.35], [-4.69, 2.28, 33.02], [-5.65, 4.82, 33.02], [-3.74, 7.35, 33.02], [-2.78, 4.82, 33.02], [-4.34, 6.53, 29.47], [-1.77, 6.1, 30.7], [-3.89, 3.73, 30.68], [-6.65, 3.48, 30.84], [-3.8, 2.25, 28.28], [-5.55, 4.71, 27.45], [-4.59, 7.57, 26.31], [-2.58, 4.89, 28.22], [-8.51, 1.01, 48.96], [-5.5, 1.15, 49.31], [-7.7, 5.94, 49.33], [-10.42, 6.08, 49.26], [-8.52, 4.82, 46.97], [-9.52, 7.31, 46.93], [-7.51, 2.33, 46.93], [-6.6, 7.35, 47.05], [-8.51, 1.02, 44.65], [-5.65, 1.02, 44.65], [-7.56, 6.08, 44.65], [-10.42, 6.08, 44.65], [-8.51, 4.82, 42.33], [-9.47, 7.35, 42.33], [-7.56, 2.28, 42.33], [-6.6, 7.35, 42.33], [-8.51, 1.02, 40.0], [-5.65, 1.02, 40.0], [-7.56, 6.08, 40.0], [-10.42, 6.08, 40.0], [-8.51, 4.82, 37.68], [-9.47, 7.35, 37.68], [-7.56, 2.28, 37.68], [-6.6, 7.35, 37.68], [-8.51, 1.02, 35.35], [-5.65, 1.02, 35.35], [-7.56, 6.08, 35.35], [-10.42, 6.08, 35.35], [-8.51, 4.82, 33.02], [-9.47, 7.35, 33.02], [-7.56, 2.28, 33.02], [-6.6, 7.35, 33.02], [-8.59, 1.1, 30.89], [-5.66, 0.98, 30.67], [-7.41, 6.08, 30.73], [-10.36, 6.15, 30.79], [-8.18, 4.57, 28.65], [-9.43, 7.44, 28.54], [-7.41, 1.99, 28.58], [-6.77, 7.01, 28.17], [-0.87, 3.54, 48.96], [-9.32, 3.69, 49.31], [-0.06, 0.88, 49.33], [-2.78, 1.02, 49.26], [-0.88, 7.35, 46.97], [-1.88, 2.24, 46.93], [-11.33, 4.86, 46.93], [-10.43, 2.28, 47.05], [-0.87, 3.55, 44.65], [-9.47, 3.55, 44.65], [-11.38, 1.02, 44.65], [-2.78, 1.02, 44.65], [-0.87, 7.35, 42.33], [-1.83, 2.28, 42.33], [-11.38, 4.82, 42.33], [-10.42, 2.28, 42.33], [-0.87, 3.55, 40.0], [-9.47, 3.55, 40.0], [-11.38, 1.02, 40.0], [-2.78, 1.02, 40.0], [-0.87, 7.35, 37.68], [-1.83, 2.28, 37.68], [-11.38, 4.82, 37.68], [-10.42, 2.28, 37.68], [-0.87, 3.55, 35.35], [-9.47, 3.55, 35.35], [-11.38, 1.02, 35.35], [-2.78, 1.02, 35.35], [-0.87, 7.35, 33.02], [-1.83, 2.28, 33.02], [-11.38, 4.82, 33.02], [-10.42, 2.28, 33.02], [-1.14, 3.37, 30.36], [-9.48, 3.62, 30.85], [-11.4, 1.02, 30.67], [-2.81, 1.06, 30.65], [-1.56, 0.13, 28.2], [-1.02, 2.81, 27.25], [-11.29, 4.91, 28.62], [-10.19, 2.43, 28.58]], "relaxed_positions_A": [[-4.29, 7.38, 6.67], [-0.14, 5.42, 7.32], [-2.73, 5.4, 7.32], [-1.43, 2.76, 7.76], [-1.44, 7.51, 7.89], [-1.44, 5.96, 7.95], [-4.3, 2.25, 7.9], [-1.43, 5.41, 9.43], [-4.3, 1.79, 9.38], [-4.31, 0.24, 9.44], [-4.3, 5.03, 9.65], [-5.57, 2.38, 10.07], [-3.03, 2.38, 10.07], [-1.44, 0.17, 10.66], [-1.43, 3.9, 11.91], [-5.57, 6.2, 12.35], [-3.03, 6.2, 12.35], [-4.3, 1.25, 12.93], [-4.3, 4.07, 12.94], [-4.3, 5.61, 13.03], [-1.43, 1.48, 13.2], [-4.3, 6.11, 14.51], [-1.43, 1.98, 14.69], [-1.43, 3.53, 14.77], [-1.43, 6.34, 14.78], [-0.16, 1.4, 15.36], [-2.7, 1.4, 15.36], [-4.3, 3.7, 15.8], [-4.3, 7.5, 17.01], [-0.16, 5.2, 17.44], [-2.7, 5.2, 17.44], [-1.43, 2.54, 18.02], [-1.43, 7.33, 18.03], [-1.43, 5.78, 18.12], [-4.3, 2.32, 18.3], [-1.43, 5.28, 19.6], [-4.3, 1.81, 19.78], [-4.3, 0.27, 19.87], [-4.3, 5.05, 19.88], [-5.57, 2.4, 20.45], [-3.03, 2.4, 20.45], [-1.43, 0.07, 20.94], [-1.36, 3.88, 22.12], [-5.63, 7.11, 22.85], [-3.18, 6.51, 22.46], [-4.13, 1.64, 23.04], [-4.83, 4.71, 22.94], [-4.47, 6.18, 23.25], [-1.57, 1.22, 23.92], [-4.17, 6.54, 24.77], [-0.84, 1.48, 25.22], [-0.5, 2.98, 25.43], [-0.77, 6.05, 25.12], [-11.0, 0.65, 25.26], [-1.69, 1.1, 26.54], [-3.1, 4.05, 25.23], [-10.02, 7.38, 6.67], [-5.87, 5.42, 7.32], [-8.46, 5.4, 7.32], [-7.17, 2.76, 7.76], [-7.17, 7.51, 7.89], [-7.17, 5.96, 7.95], [-10.03, 2.25, 7.9], [-7.17, 5.41, 9.43], [-10.03, 1.79, 9.38], [-10.04, 0.24, 9.44], [-10.03, 5.03, 9.65], [-11.3, 2.38, 10.07], [-8.77, 2.38, 10.07], [-7.17, 0.17, 10.66], [-7.16, 3.9, 11.91], [-11.3, 6.2, 12.35], [-8.76, 6.2, 12.35], [-10.03, 1.25, 12.93], [-10.03, 4.07, 12.94], [-10.03, 5.61, 13.03], [-7.16, 1.48, 13.2], [-10.03, 6.11, 14.51], [-7.16, 1.98, 14.69], [-7.16, 3.53, 14.77], [-7.16, 6.34, 14.78], [-5.89, 1.4, 15.36], [-8.44, 1.4, 15.36], [-10.03, 3.7, 15.8], [-10.03, 7.5, 17.01], [-5.89, 5.2, 17.44], [-8.44, 5.2, 17.44], [-7.16, 2.54, 18.02], [-7.16, 7.33, 18.03], [-7.16, 5.78, 18.12], [-10.03, 2.32, 18.3], [-7.16, 5.28, 19.6], [-10.03, 1.81, 19.78], [-10.03, 0.27, 19.87], [-10.03, 5.05, 19.88], [-11.3, 2.4, 20.45], [-8.76, 2.4, 20.45], [-7.18, 0.03, 20.85], [-7.16, 3.6, 22.5], [-11.16, 6.09, 22.58], [-8.67, 5.73, 22.36], [-9.92, 1.05, 22.86], [-10.24, 3.77, 22.74], [-9.94, 5.24, 23.1], [-6.27, 1.87, 24.82], [-9.82, 5.4, 24.63], [-5.8, 2.63, 26.03], [-5.48, 4.11, 25.69], [-7.73, 7.24, 25.17], [-4.52, 1.86, 26.59], [-6.74, 2.92, 27.23], [-9.23, 2.84, 25.75], [-4.67, 6.09, 49.0], [-1.66, 6.23, 49.35], [-3.86, 3.42, 49.37], [-6.58, 3.56, 49.3], [-4.68, 2.3, 47.01], [-5.68, 4.78, 46.97], [-3.67, 7.4, 46.97], [-2.76, 4.83, 47.09], [-4.67, 6.09, 44.69], [-1.81, 6.09, 44.69], [-3.72, 3.56, 44.69], [-6.58, 3.56, 44.69], [-4.67, 2.29, 42.37], [-5.63, 4.83, 42.37], [-3.72, 7.36, 42.37], [-2.76, 4.83, 42.37], [-4.67, 6.09, 40.04], [-1.81, 6.09, 40.04], [-3.72, 3.56, 40.04], [-6.58, 3.56, 40.04], [-4.67, 2.29, 37.72], [-5.63, 4.83, 37.72], [-3.72, 7.36, 37.72], [-2.76, 4.83, 37.72], [-4.67, 6.09, 35.39], [-1.81, 6.09, 35.39], [-3.72, 3.56, 35.39], [-6.58, 3.56, 35.39], [-4.67, 2.29, 33.06], [-5.63, 4.83, 33.06], [-3.72, 7.36, 33.06], [-2.76, 4.83, 33.06], [-4.37, 6.55, 29.47], [-1.77, 6.12, 30.74], [-3.89, 3.74, 30.75], [-6.63, 3.49, 30.77], [-3.97, 2.26, 28.35], [-5.65, 4.62, 27.51], [-4.51, 7.5, 26.3], [-2.62, 4.92, 28.19], [-8.49, 1.02, 49.0], [-5.48, 1.16, 49.35], [-7.68, 5.95, 49.37], [-10.4, 6.09, 49.3], [-8.5, 4.83, 47.01], [-9.5, 7.32, 46.97], [-7.49, 2.34, 46.97], [-6.58, 7.36, 47.09], [-8.49, 1.03, 44.69], [-5.63, 1.03, 44.69], [-7.54, 6.09, 44.69], [-10.4, 6.09, 44.69], [-8.49, 4.83, 42.37], [-9.45, 7.36, 42.37], [-7.54, 2.29, 42.37], [-6.58, 7.36, 42.37], [-8.49, 1.03, 40.04], [-5.63, 1.03, 40.04], [-7.54, 6.09, 40.04], [-10.4, 6.09, 40.04], [-8.49, 4.83, 37.72], [-9.45, 7.36, 37.72], [-7.54, 2.29, 37.72], [-6.58, 7.36, 37.72], [-8.49, 1.03, 35.39], [-5.63, 1.03, 35.39], [-7.54, 6.09, 35.39], [-10.4, 6.09, 35.39], [-8.49, 4.83, 33.06], [-9.45, 7.36, 33.06], [-7.54, 2.29, 33.06], [-6.58, 7.36, 33.06], [-8.59, 1.11, 30.96], [-5.63, 1.0, 30.77], [-7.39, 6.1, 30.76], [-10.34, 6.17, 30.75], [-8.31, 4.66, 28.75], [-9.44, 7.47, 28.49], [-7.43, 2.0, 28.59], [-6.8, 7.0, 28.08], [-0.85, 3.55, 49.0], [-9.3, 3.7, 49.35], [-0.04, 0.89, 49.37], [-2.76, 1.03, 49.3], [-0.86, 7.36, 47.01], [-1.86, 2.25, 46.97], [-11.31, 4.87, 46.97], [-10.4, 2.29, 47.09], [-0.85, 3.56, 44.69], [-9.45, 3.56, 44.69], [-11.36, 1.03, 44.69], [-2.76, 1.03, 44.69], [-0.85, 7.36, 42.37], [-1.81, 2.29, 42.37], [-11.36, 4.83, 42.37], [-10.4, 2.29, 42.37], [-0.85, 3.56, 40.04], [-9.45, 3.56, 40.04], [-11.36, 1.03, 40.04], [-2.76, 1.03, 40.04], [-0.85, 7.36, 37.72], [-1.81, 2.29, 37.72], [-11.36, 4.83, 37.72], [-10.4, 2.29, 37.72], [-0.85, 3.56, 35.39], [-9.45, 3.56, 35.39], [-11.36, 1.03, 35.39], [-2.76, 1.03, 35.39], [-0.85, 7.36, 33.06], [-1.81, 2.29, 33.06], [-11.36, 4.83, 33.06], [-10.4, 2.29, 33.06], [-1.15, 3.38, 30.42], [-9.49, 3.62, 30.88], [-11.42, 1.03, 30.73], [-2.81, 1.08, 30.64], [-1.57, 0.13, 28.19], [-1.07, 2.8, 27.23], [-11.33, 4.92, 28.6], [-10.25, 2.42, 28.57]], "largest_force_eV_per_A": 0.042}, "notes_on_the_results": {"warnings": ["The joined cell has rearranged, moving an atom of F in Tl₂BeF₄ by 2.8 Å and an atom of Li in Li₃Sb by 2.3 Å, and another search could end elsewhere."]}, "run_times": ["structure search with the learned potential PET-MAD and D3 (232 atoms): 856 s on 16 vCPUs (AMD EPYC).", "r²SCAN+rVV10 potentials and edges of a bulk crystal in our DFT code, 2 runs (4 to 28 atoms): 6 to 10 s each on 16 vCPUs (AMD EPYC).", "HSE06 band edges of a bulk crystal in our DFT code (28 atoms): 10 s on 60 vCPUs (AMD EPYC).", "HSE06 band edges of a bulk crystal in our DFT code (4 atoms): 6 s on 16 vCPUs (AMD EPYC).", "r²SCAN+rVV10 relaxation of a slab in our DFT code, 3 runs (112 to 232 atoms): 56 to 626 s each on 16 vCPUs (Intel Xeon).", "r²SCAN+rVV10 single point of a slab in our DFT code, 3 runs (112 to 232 atoms): 73 to 382 s each on 16 vCPUs (Intel Xeon)."]}